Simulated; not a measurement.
{"material": "ZrO2 with Si on 12.5% of the cation sites, as a (001) film at -2% biaxial strain", "wanted": "its polar phase's reversal", "method": "Plane-wave PAW r²SCAN+rVV10 relaxations, in a cell of 96 sites, from starts that the learned potential PET-MAD proposed.", "no_result": "No stress-free polar phase was found for this composition, so there was no plane from which to strain a film.", "run_times": ["one phase's search with PET-MAD, and its r²SCAN+rVV10 relaxations, 5 runs (96 atoms): 270 to 745 s each on 4 vCPUs (AMD EPYC).", "one phase's search with PET-MAD, and its r²SCAN+rVV10 relaxations, 5 runs (96 atoms): 323 to 881 s each on 8 vCPUs (AMD EPYC)."]}